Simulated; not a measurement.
{"reaction": "MoBr4 + NH3 → MoH(NH2)Br4", "what": "Oxidative addition in the gas: the metal inserts into the N–H bond of NH3.", "about": "One reaction of two uncharged molecules in the gas. The first is a precursor for atomic layer or chemical vapour deposition, a fragment of one or the product of its earlier exchanges, and the other a co-reactant, etchant, by-product or radical that it may meet. Such reactions run where doses overlap, and are only analogues of those on a surface. The reaction was listed by rule, so the same pair may react faster in another way, and its molecules may never have been made. Each is taken as a monomer, though some, such as BH3 and many of Al's, dimerise. Formulas show which atoms are joined, and no multiple bonds.", "method": {"program": "PySCF 2.15.1, in Gaussian basis sets with density fitting. Elements beyond Kr have scalar-relativistic core potentials, and lighter ones no relativity.", "search": "The learned potential OrbMol-v2 searched each molecule's shapes, conformers and spins. It sought the path from random guesses with the bonds half made, and by drawing the free molecules together, and followed each saddle down on both sides. Isomers of one complex are taken to interconvert freely.", "structures": "The lowest few forms of each molecule and the lowest path's saddles were relaxed in ωB97X-D3(BJ), in def2-TZVP with def2-SVP on C and H. So were that path's intermediates, and the reactants' complex and the deepest one where the potential binds them by over 34 kJ/mol, in one whole spin. That functional also gave the harmonic vibrations (by finite differences), the dipoles, the Mayer bond orders and the Hirshfeld charges, whose free atoms are spherical, spin-restricted Hartree–Fock ones.", "energies": "Single points on those structures in def2-TZVPD, with no counterpoise correction. ωB97M-V is the main method, and each molecule has the spin that is lowest in it. Open shells are unrestricted, and so is a singlet saddle, pair's complex or molecule with a partly filled d shell, where ωB97X-D3(BJ) finds that lower. Those states were tested for stability only in that functional, from which the others start. The d⁰ molecules of Cr, Ru and Os were tested too, unless a doubt says otherwise, but are taken as open shells only where all four functionals prefer that by 8 kJ/mol or more, since exact exchange favours it. Other singlet molecules are restricted and untested. r²SCAN has no exact exchange, and usually puts barriers too low. Spin–orbit coupling is left out, but for the levels of free O, OH and halogen atoms, which are from separate first-order PBE0 runs in our DFT code.", "CCSD(T)": "On restricted Hartree–Fock orbitals with a frozen core, in def2-TZVPP, plus MP2's change on going to def2-QZVPP. It isn't extrapolated to a complete basis. Transition metals' outer s and p shells, and the d shells of Ga to Br and In to I, are correlated in these valence bases with no counterpoise correction, which overbinds their saddles and complexes (by up to 26 kJ/mol, or 39%, in a few tests in MP2).", "thermal_terms": "Ideal gases at 1 bar, of rigid rotors with unscaled harmonic vibrations, each in one conformer. The entropy of modes under about 100 cm⁻¹ is damped by Grimme's formula. All the methods share these terms.", "rates": "Transition-state theory from the free reactants over each saddle, with Eckart's tunnelling. That is in series with their meeting, as hard spheres 5 Å across, and with the products' parting, by detailed balance with such a meeting (or for a single product, with its falling apart at kT/h). They're forward rates, in the limit of high pressure, with any complex in a steady state. An error of 10 kJ/mol changes one eightfold at 300 °C. The shared entropies' error can be tenfold too, and isn't in the spread."}, "known_errors": ["Against measurements on small molecules, ωB97M-V missed three of our five marks. Its reaction enthalpies are off by 7 kJ/mol on average (8%) in 27 cases with no transition metal, which passed, and by 20 (24%) in 14 with one, which missed. Its 16 rates of abstraction are off threefold on average, which passed. Its 12 other rates are off twentyfold, and their changes between like cases by 106%, which missed. The worst are its only two of transition metals: Ti(NMe2)4 with NH3 is ten million times too slow, for no known reason, and Fe(CO)4 with H2, which changes spin, 20,000 times too fast. Its 20 activation energies are off by 7 kJ/mol (42%), which missed. In that order CCSD(T), which lacks that Ti case, is off by 6%, 16%, elevenfold, eightfold and 21%. Four more cases have no calculated rate. Nearly all the rates are of silanes and germanes, and none is of Mo, W, Ru, Rh or Ir, nor of an exchange between centres, a silylation, an addition to an oxo or a transfer of O.", "In 47 random cases with a rate, most of them small, a separate search from other random starts gave one over ten times higher in 1 (2%), by 300,000 times, and over ten times lower in 2.", "DFT refines only the potential's lowest saddle for a stage, unless that fails. "], "molecules": {"MoBr4": {"spin": "triplet", "other_spins_over_it_kJ_mol": {"singlet, as one determinant that mixes spins (⟨S²⟩ is 1.00 in ωB97M-V), so the pure spin's gap can be twice this": {"ωB97M-V": 33.7, "PW6B95-D3(BJ)": 31.6, "PBE0-D3(BJ)": 34.6, "r²SCAN-D4": 41.5}}, "charges_e": ["Mo +0.49"], "dipole_D": 0.0, "symmetry_number": 12}, "NH3": {"spin": "singlet", "reacting_bonds": ["N–H 1.01 Å, order 1.00"], "charges_e": ["N -0.33"], "dipole_D": 1.7, "symmetry_number": 3}, "MoH(NH2)Br4": {"spin": "singlet", "reacting_bonds": ["Mo–N 1.86 Å, order 1.47", "Mo–H 1.65 Å, order 0.70"], "charges_e": ["Mo +0.56"], "dipole_D": 2.11, "symmetry_number": 1}}, "the_parted_bond_in_the_product": "N–H 3.12 Å, order 0.00", "reaction_enthalpy_at_298_K_kJ_mol": {"ωB97M-V": 119.1, "PW6B95-D3(BJ)": 101.3, "PBE0-D3(BJ)": 96.1, "r²SCAN-D4": 74.8, "CCSD(T)": 85.4, "range": "44.3 kJ/mol, 46% of their mean size", "signs": "agree"}, "of_which_zero_point_kJ_mol": 1.5, "reaction_entropy_at_298_K_J_mol_K": -153.1, "ωB97M-V_reaction_free_energy_at_1_bar_kJ_mol": {"100 °C": 175.8, "200 °C": 190.4, "300 °C": 204.6, "400 °C": 218.5}, "paths": [{"whole_spin": "singlet", "tries": 192, "path": "The lowest found. A lower one may exist.", "stages": [{"saddle_between": "the reactants' complex and the product, by descents in DFT", "imaginary_mode_cm-1": "1122i", "enthalpy_over_the_free_reactants_at_298_K_kJ_mol": {"ωB97M-V": 174.0, "PW6B95-D3(BJ)": 159.3, "PBE0-D3(BJ)": 155.4, "r²SCAN-D4": 141.1, "CCSD(T)": 140.2, "range": "33.8 kJ/mol, 22% of their mean size", "signs": "agree"}, "of_which_zero_point_kJ_mol": 0.4, "entropy_at_298_K_J_mol_K": -153.1, "parting": ["N–H 1.45 Å, order 0.29"], "forming": ["Mo–N 1.98 Å, order 0.99", "Mo–H 1.65 Å, order 0.59"], "charge_on_the_first_reactants_atoms_e": -0.06, "structure_Å": "Mo 0.00 0.00 0.00; Br -0.45 -1.82 1.61; Br -1.14 1.64 -1.38; Br 2.27 0.45 -0.31; Br -0.46 -1.69 -1.66; N -0.78 1.14 1.43; H -1.16 2.04 1.14; H -1.02 0.89 2.38; H 0.42 0.34 1.56"}]}, {"whole_spin": "triplet", "tries": 192, "path": "The lowest found, which DFT didn't confirm whole, so it has no rate. A lower one may exist.", "stages": [{"no_saddle_in_DFT": "The potential has one between the reactants' complex and the product. DFT converged no saddle from it.", "electronic_energy_of_the_potentials_saddle_over_the_free_reactants_kJ_mol": {"ωB97M-V": 219.5, "PW6B95-D3(BJ)": 206.7, "PBE0-D3(BJ)": 200.4, "r²SCAN-D4": 182.2, "range": "37.3 kJ/mol, 18% of their mean size", "signs": "agree"}}], "lowest_complexes_found": [{"what": "the reactants' complex", "enthalpy_over_the_free_reactants_at_298_K_kJ_mol": {"ωB97M-V": -105.2, "PW6B95-D3(BJ)": -95.9, "PBE0-D3(BJ)": -102.0, "r²SCAN-D4": -96.1, "range": "9.3 kJ/mol, 9% of their mean size", "signs": "agree"}, "entropy_at_298_K_J_mol_K": -140.8, "parting": ["N–H 1.02 Å, order 0.96"], "forming": ["Mo–N 2.27 Å, order 0.43", "Mo–H 2.79 Å, order 0.00"], "charge_on_the_first_reactants_atoms_e": -0.23, "spin_on_them": 1.97}]}], "rates": {"whole_spin": "singlet", "°C": [100, 200, 300, 400], "log10_rate_constant_cm3_per_molecule_and_s": {"ωB97M-V": [-38.3, -33.1, -29.6, -27.0], "PW6B95-D3(BJ)": [-36.3, -31.4, -28.2, -25.9], "PBE0-D3(BJ)": [-35.7, -31.0, -27.9, -25.6], "r²SCAN-D4": [-33.7, -29.4, -26.6, -24.5], "CCSD(T)": [-33.6, -29.3, -26.5, -24.4], "range": [4.7, 3.8, 3.1, 2.6]}, "ωB97M-V_log10_chance_per_collision": [-29.0, -23.8, -20.4, -17.9], "ωB97M-V_limited_at_300_°C_by": "a saddle", "ωB97M-V_tunnelling_factor_at_the_highest_saddle": [2.4, 1.7, 1.4, 1.3]}, "doubts": ["A single product has to lose its energy in collisions, so at a reactor's low pressure the rate can be far lower, or the product may fall apart in another way.", "Some of these results are doubtful; see the notes after them."], "notes_on_the_results": {"doubts": ["The rate is the singlet path's, which the reactants in their lowest spins can reach only by a change of spin. That crossing wasn't calculated, and can make it far slower.", "The product's values are for its lowest isomer, whose new ligands are 125° apart. The path may end in a higher isomer that has them side by side, and no way between the two was sought."]}, "run_times": ["search over shapes, conformers and spins, with the learned potential OrbMol-v2, 3 runs (4 to 9 atoms): 12 to 37 s each on 4 vCPUs (AMD EPYC).", "ωB97X-D3(BJ) relaxations and vibrations, and single points in four functionals, in PySCF (5 atoms): 6,673 s on 16 vCPUs (Intel Xeon).", "ωB97X-D3(BJ) relaxations and vibrations, and single points in four functionals, in PySCF (4 atoms): 16 s on 4 vCPUs (AMD EPYC).", "ωB97X-D3(BJ) relaxations and vibrations, and single points in four functionals, in PySCF (9 atoms): 3,271 s on 8 vCPUs (AMD EPYC).", "search for a reaction's path, with the learned potential OrbMol-v2, 4 runs (9 atoms): 102 to 308 s each on 16 vCPUs (AMD EPYC, Intel Xeon).", "ωB97X-D3(BJ) saddle search and vibrations, and single points in four functionals, in PySCF, 2 runs (9 atoms): 3,390 to 19,410 s each on 8 vCPUs (AMD EPYC).", "CCSD(T) in a triple-zeta basis, and MP2 in that and a quadruple-zeta one, in PySCF, 3 runs (5 to 9 atoms): 2,312 to 3,244 s each on 32 vCPUs (AMD EPYC, Intel Xeon).", "ωB97X-D3(BJ) relaxation of a complex, its vibrations, and single points in four functionals, in PySCF (9 atoms): 2,612 s on 8 vCPUs (AMD EPYC).", "CCSD(T) in a triple-zeta basis, and MP2 in that and a quadruple-zeta one, in PySCF (4 atoms): 8 s on 4 vCPUs (AMD EPYC)."]}